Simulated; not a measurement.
{"series": "Wet etching by water, helped by H₃PO₄, with 3 further water molecules: Si–H, with F or SiH₃ on the centre", "what_changes": "the number of SiH₃ groups on the centre", "about": "These values are gathered from the members' own records, and the series may have further members that aren't given here. A pair of members is compared in the methods that have both. The methods disagree on it if two put it in opposite orders, each by more than any stated margin, and it's otherwise too close to tell if one is within that margin. Signs are counted likewise. A percentage is null where the mean size is within the margin. Agreement between methods doesn't show that they're right.", "quantities": [{"quantity": "the free-energy barrier at 25 °C, in kJ/mol, as the largest rise from the separate reactants, their complex or an intermediate", "methods_and_checks": ["Each cluster is a free molecule, whose name gives the bond that breaks after a dash, or as atoms 1 and 2 of its SMILES, and one step's rate isn't a film's etch rate. The functionals' values are def2-TZVPD single points by PySCF 2.15.1, in SMD water unless another continuum is named, on B3LYP-D4's structures, which a learned potential proposed, and with B3LYP-D4's vibrations. Any CCSD(T) is Psi4 1.11's DLPNO, with MP2's correction to the basis limit and ωB97M-V's solvation. The separate reactants are the cluster alone, and the etchant with its waters, each at 1 mol/L but for water, which is pure. Every method's barrier is along the path whose top is the lowest found by ωB97M-V, though it may start from a minimum beside that path, and every method's highest free energy is on that same path, which needn't be the lowest by the other methods. These calculations missed their check against measurements. ωB97M-V's barriers are 13 kJ/mol (17%) off on average for molecules in water, and order 49 of 53 clearly different pairs rightly, but its differences are about as far off as the measured ones are large. Against films' etch rates it's 27 kJ/mol (30%) off for Si, Ge and their compounds, and 44 (54%) too low for metals' oxides. It orders only 24 of 35 clear pairs of films rightly, and wrongly makes nitride faster than silica in dilute HF, and Ge slower than Si in H₂O₂.", "Water's own path also runs in such a bath, so a barrier above water's doesn't mean that this etchant slows the step."], "members": [{"member": "SiF₃–H", "note": "Associative.", "ωB97M-V": 72.8, "PBE0-D3(BJ)": 63.9, "r²SCAN-D4": 59.6, "LC-ωPBE-D3(BJ)": 68.5, "ωB97M-V in C-PCM": 70.9}, {"member": "Si(SiH₃)F₂–H", "note": "Associative.", "ωB97M-V": 72.0, "PBE0-D3(BJ)": 58.0, "r²SCAN-D4": 45.4, "LC-ωPBE-D3(BJ)": 69.3, "ωB97M-V in C-PCM": 71.8}, {"member": "Si(SiH₃)₂F–H", "note": "Associative.", "ωB97M-V": 86.6, "PBE0-D3(BJ)": 82.2, "r²SCAN-D4": 80.3, "LC-ωPBE-D3(BJ)": 86.6, "ωB97M-V in C-PCM": 91.0}, {"member": "Si(SiH₃)₃–H", "note": "Direct.", "ωB97M-V": 148.3, "PBE0-D3(BJ)": 140.5, "r²SCAN-D4": 133.2, "LC-ωPBE-D3(BJ)": 144.3, "ωB97M-V in C-PCM": 157.5}], "agreement": {"margin": 4.0, "all methods": {"on_each_member's_sign": {"agree": 4, "disagree": 0}, "on_each_pair's_order": {"agree": 5, "disagree": 0, "too_close_to_tell": 1}}, "PBE0-D3(BJ) against ωB97M-V": {"on_each_member's_sign": {"agree": 4, "disagree": 0}, "on_each_pair's_order": {"agree": 5, "disagree": 0, "too_close_to_tell": 1}, "mean_difference": -8.78, "mean_absolute_difference_as_percent_of_the_mean_size": 9.2, "mean_absolute_difference_in_changes_between_members_as_percent_of_their_mean_size": 12.3}, "r²SCAN-D4 against ωB97M-V": {"on_each_member's_sign": {"agree": 4, "disagree": 0}, "on_each_pair's_order": {"agree": 5, "disagree": 0, "too_close_to_tell": 1}, "mean_difference": -15.3, "mean_absolute_difference_as_percent_of_the_mean_size": 16.1, "mean_absolute_difference_in_changes_between_members_as_percent_of_their_mean_size": 25.9}, "LC-ωPBE-D3(BJ) against ωB97M-V": {"on_each_member's_sign": {"agree": 4, "disagree": 0}, "on_each_pair's_order": {"agree": 5, "disagree": 0, "too_close_to_tell": 1}, "mean_difference": -2.75, "mean_absolute_difference_as_percent_of_the_mean_size": 2.9, "mean_absolute_difference_in_changes_between_members_as_percent_of_their_mean_size": 5.9}, "ωB97M-V in C-PCM against ωB97M-V": {"on_each_member's_sign": {"agree": 4, "disagree": 0}, "on_each_pair's_order": {"agree": 5, "disagree": 0, "too_close_to_tell": 1}, "mean_difference": 2.88, "mean_absolute_difference_as_percent_of_the_mean_size": 4.1, "mean_absolute_difference_in_changes_between_members_as_percent_of_their_mean_size": 15.6}}}, {"quantity": "the path's highest free energy above the separate reactants at 25 °C, in kJ/mol", "methods_and_checks": ["Each cluster is a free molecule, whose name gives the bond that breaks after a dash, or as atoms 1 and 2 of its SMILES, and one step's rate isn't a film's etch rate. The functionals' values are def2-TZVPD single points by PySCF 2.15.1, in SMD water unless another continuum is named, on B3LYP-D4's structures, which a learned potential proposed, and with B3LYP-D4's vibrations. Any CCSD(T) is Psi4 1.11's DLPNO, with MP2's correction to the basis limit and ωB97M-V's solvation. The separate reactants are the cluster alone, and the etchant with its waters, each at 1 mol/L but for water, which is pure. Every method's barrier is along the path whose top is the lowest found by ωB97M-V, though it may start from a minimum beside that path, and every method's highest free energy is on that same path, which needn't be the lowest by the other methods. These calculations missed their check against measurements. ωB97M-V's barriers are 13 kJ/mol (17%) off on average for molecules in water, and order 49 of 53 clearly different pairs rightly, but its differences are about as far off as the measured ones are large. Against films' etch rates it's 27 kJ/mol (30%) off for Si, Ge and their compounds, and 44 (54%) too low for metals' oxides. It orders only 24 of 35 clear pairs of films rightly, and wrongly makes nitride faster than silica in dilute HF, and Ge slower than Si in H₂O₂.", "Water's own path also runs in such a bath, so a barrier above water's doesn't mean that this etchant slows the step."], "members": [{"member": "SiF₃–H", "ωB97M-V": 72.8, "PBE0-D3(BJ)": 63.9, "r²SCAN-D4": 55.3, "LC-ωPBE-D3(BJ)": 68.5, "ωB97M-V in C-PCM": 70.9}, {"member": "Si(SiH₃)F₂–H", "ωB97M-V": 72.0, "PBE0-D3(BJ)": 58.0, "r²SCAN-D4": 45.4, "LC-ωPBE-D3(BJ)": 69.3, "ωB97M-V in C-PCM": 71.8}, {"member": "Si(SiH₃)₂F–H", "ωB97M-V": 86.6, "PBE0-D3(BJ)": 82.2, "r²SCAN-D4": 80.3, "LC-ωPBE-D3(BJ)": 86.6, "ωB97M-V in C-PCM": 91.0}, {"member": "Si(SiH₃)₃–H", "ωB97M-V": 148.3, "PBE0-D3(BJ)": 140.5, "r²SCAN-D4": 133.2, "LC-ωPBE-D3(BJ)": 144.3, "ωB97M-V in C-PCM": 157.5}], "agreement": {"margin": 4.0, "all methods": {"on_each_member's_sign": {"agree": 4, "disagree": 0}, "on_each_pair's_order": {"agree": 5, "disagree": 0, "too_close_to_tell": 1}}, "PBE0-D3(BJ) against ωB97M-V": {"on_each_member's_sign": {"agree": 4, "disagree": 0}, "on_each_pair's_order": {"agree": 5, "disagree": 0, "too_close_to_tell": 1}, "mean_difference": -8.78, "mean_absolute_difference_as_percent_of_the_mean_size": 9.2, "mean_absolute_difference_in_changes_between_members_as_percent_of_their_mean_size": 12.3}, "r²SCAN-D4 against ωB97M-V": {"on_each_member's_sign": {"agree": 4, "disagree": 0}, "on_each_pair's_order": {"agree": 5, "disagree": 0, "too_close_to_tell": 1}, "mean_difference": -16.4, "mean_absolute_difference_as_percent_of_the_mean_size": 17.3, "mean_absolute_difference_in_changes_between_members_as_percent_of_their_mean_size": 26.1}, "LC-ωPBE-D3(BJ) against ωB97M-V": {"on_each_member's_sign": {"agree": 4, "disagree": 0}, "on_each_pair's_order": {"agree": 5, "disagree": 0, "too_close_to_tell": 1}, "mean_difference": -2.75, "mean_absolute_difference_as_percent_of_the_mean_size": 2.9, "mean_absolute_difference_in_changes_between_members_as_percent_of_their_mean_size": 5.9}, "ωB97M-V in C-PCM against ωB97M-V": {"on_each_member's_sign": {"agree": 4, "disagree": 0}, "on_each_pair's_order": {"agree": 5, "disagree": 0, "too_close_to_tell": 1}, "mean_difference": 2.88, "mean_absolute_difference_as_percent_of_the_mean_size": 4.1, "mean_absolute_difference_in_changes_between_members_as_percent_of_their_mean_size": 15.6}}}]}